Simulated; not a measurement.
{"material": "P6₃/mmc Ho(0001) on Pmmn CrSBr(001)", "family": "metals on semiconductors and insulators", "design": {"substrate": "CrSBr", "film": "Ho", "fit": 1}, "method": "Our DFT code. r²SCAN+rVV10 with PAW at 480 eV and a dipole correction, on two stoichiometric slabs that meet at one interface, in vacuum. A metal's slab is about 12 Å thick, and another's about 18 to 22 Å, or less in the densest crystals. The learned potential PET-MAD, with D3, thins the strained film, relaxes each slab's far face, and searches the placings of a few stored endings. It moves a magnetic metal, and some other magnets, only as a whole, and those thin as a usual metal does. For up to three pairs of endings, DFT then relaxes up to 6 Å on each side of the interface, with the rest of the film rigid, and the same atoms of each slab alone. The values are those of the pair with the highest work of separation less the cost of its two cuts, which is the potential's less what the bare slabs gain in DFT. Band edges are the unstrained bulk crystals' in HSE06, plus spin–orbit shifts from r²SCAN in VASP where an element is as heavy as Cu (in a magnet, only with Se, Br, Te or I). They are lined up by the atoms' potentials in each slab's middle, and followed to the interface along any field there. Where a metal's carriers enter r²SCAN's own bands, they are read just behind the relaxed atoms. The crystals were relaxed once beforehand in VASP's r²SCAN+rVV10, and PET-MAD ranked their faces.", "check_against_measurements": {"summary": "The barriers were compared with published measurements on 249 pairs, whatever face was measured and with a pair's two barriers related by its measured gap, and were 0.45 eV off for electrons and 0.53 for holes (root mean square), with the largest misses on wide gaps. Their differences between two substrates under one metal beat predicting none, though for electrons only narrowly without the gaps of over 5 eV, but those between two metals on one substrate didn't: they were 0.44 eV off against 0.38, though 70% of those measured at 0.2 eV or more had the right sign. The works were compared with those of 62 pairs, mostly from liquid drops on ceramics or glass and then raised by 28% (the median by which the solid metals' calculated surface energies exceed their liquids' measured surface tensions), and were 0.76 J/m² too high on average, most of all on nitrides, SiC and diamond, and their differences were worse than predicting none (1.04 against 0.54 J/m²). The dipole is unchecked. Where two metals' barriers were calculated to differ by 0.65 eV or more, the measured difference was typically a third of that, so a ranking of metals is the calculation's, and may not hold in real contacts. The 25 electron barriers that were calculated at 0.6 eV or less, with 1.5 eV or more for holes, were 0.5 eV too low on average. About a fifth of the library was added after this comparison: most of its magnets, ordered alloys and semimetals, every crystal of over 24 atoms, and those with Pr, Nd or a noble gas. Eleven electron barriers with those metals, seven of them Cr's, were then 0.77 eV off, or 0.43 without Cr on BN, which was 2.2 eV too low. Three more were stopped unfinished.", "properties": {"electron barrier": {"bar": "missed, with an error in a change of substrate of 0.63 eV, against a bar of 0.40 and 1.31 for predicting no change", "least_change_taken_as_resolved": "0.65 eV"}, "hole barrier": {"bar": "missed, with an error in a change of substrate of 0.80 eV, against a bar of 0.40 and 1.71 for predicting no change", "least_change_taken_as_resolved": "0.8 eV"}}, "failed": {"a barrier's change between two metals on one substrate": "an error of 0.44 eV, against a bar of 0.40 and 0.38 for predicting no change", "work of separation": "an error in a change of 1.04 J/m², against a bar of 0.45 and 0.54 for predicting no change"}}, "known_limit": "Against measurements of liquid metals on crystals with a gap, this method's works of separation did worse than predicting no change. They are those of ideal, clean faces, and can be many times the measured ones, above all on diamond, SiC and nitrides. Where our DFT code holds a lanthanide's 4f shell in the core, it uses pslibrary's PAW files with an added f projector. That projector was set by agreement with VASP, so a repeat in VASP isn't wholly independent.", "no_result": "The electrons did not reach self-consistency.", "run_times": ["structure search with the learned potential PET-MAD and D3 (102 atoms): 86 s on 16 vCPUs (Intel Xeon).", "r²SCAN+rVV10 potentials and edges of a bulk crystal in our DFT code (6 atoms): 9 s on 16 vCPUs (AMD EPYC).", "HSE06 band edges of a bulk crystal in our DFT code (6 atoms): 20 s on 16 vCPUs (Intel Xeon).", "r²SCAN+rVV10 relaxation of a slab in our DFT code, 2 runs (30 to 72 atoms): 30 to 351 s each on 16 vCPUs (AMD EPYC, Intel Xeon).", "r²SCAN+rVV10 single point of a slab in our DFT code, 2 runs (30 to 72 atoms): 39 to 83 s each on 16 vCPUs (AMD EPYC, Intel Xeon).", "r²SCAN+rVV10 relaxation of a slab in our DFT code, with no result as it stopped with an error, 2 runs: 15,780 to 18,350 s each on 16 vCPUs (Intel Xeon)."]}